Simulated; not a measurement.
{"property": "binding of a point defect to a dislocation", "host": "Ir", "host_structure": "fcc", "dislocation": "1/2⟨110⟩ edge dislocation", "burgers_vector": "1/2⟨110⟩, 2.71 Å long", "line": "⟨112⟩", "glide_plane": "{111}", "defect": "interstitial Cl", "series": ["Interstitials at the 1/2⟨110⟩ edge dislocation in Ir, by defect", "Interstitial Cl at the dislocations of Ir, by dislocation", "Interstitial Cl at the 1/2⟨110⟩ edge dislocation in fcc elements, by host"], "definition": "The defect's energy in the perfect crystal less that at its best place found at the core, each over the same cell without it, so that a positive value means attraction. The defect is defined by the atoms added and removed, and may take any shape.", "cell": "A periodic cell of 744 atoms, 9.4 Å long along the line, has two straight dislocations of opposite sign. Each lies 24 Å from the nearest other, and the cell was strained to cancel its mean normal stresses across the line, which leaves shear stresses of up to 1.7 GPa. Like dislocations repeat every 42 Å on a glide plane, which makes a split or spread core narrower than a lone one. One dislocation takes the defect.", "method": "Plane-wave PAW DFT in our DFT code, at 0 K, with no vibrations or spin–orbit coupling. Every run has a cutoff of 330 eV (the middle of its fade, and below the program's default for many elements), with our DFT code's larger frozen core for Ir, and Gaussian smearing of 0.25 eV. PBEsol relaxed the structures, at its own lattice. The values in r²SCAN and RPBE are single points on those, scaled to each one's own volume. Each supercell's energy follows our DFT code's search for lower electronic states, magnetic ones included. The reference is a perfect supercell of 288 atoms with the same length along the line. Forces are under 0.02 eV/Å, with the atoms over 11 Å across the line from the defect held, on a 1×1×2 k-mesh that is shifted by a quarter step. Half-shifted meshes of 2×2×7 and 3×3×7 in the two cells, run from the same moments with no new search, change PBEsol's binding by -0.06 eV, which is added to each method's value. They also decide between places within 0.08 eV.", "search": "At the core the learned potential PET-MAD made 72 relaxations, from unlike hollows and other places and from random leaps. DFT relaxed 1 structures: the lowest of those. The perfect crystal was searched likewise, with 2 in DFT.", "known_errors": "This kind of calculation narrowly missed its check against measurements. r²SCAN gave 9 of 13 bindings within a factor of 1.5 (median error 18%), while H in Al, N in Fe, O in Ta and Ag in Al were 36 to 70% too weak. Differences between like cases had 13 of 16 signs right, but a median error of 53%, where 50% was allowed. That covers only the hosts Al, Fe, Ni, Cu, Ag, Ta and W. In a test with embedded-atom potentials, this cell bound a vacancy 16% more strongly in Al and 26% more strongly in Cu than a cell over twice as wide. In 5 DFT repeats, a line at least half as long again changed the binding by 0.015 eV (3%) on average. In 11 random cases, a search twice as wide and from another seed changed none by over 0.03 eV (3%). On nine bindings in Al, Cu, Mo and W, eight of them in smaller cells, r²SCAN in VASP differed by 0.012 eV (2%) on average, and by at most 0.035 eV (9%). On 27 in Al, Nb and Ta it differed by 0.029 eV (4%) on average, and most for Fe, whose moments differed too: by 0.12 eV (14%) in Ta, and by 0.23 eV in Nb, where our DFT code found no binding. In 58 tests of r²SCAN, PBEsol and RPBE on small cells, these settings gave forces within 0.5% of those at 600 eV with the default cores.", "binding_energy_eV": {"PBEsol": 6.21, "r²SCAN": 6.79, "RPBE": 6.09}, "agreement": "All find attraction. They span 0.70 eV, or 11% of their mean size.", "structures_in_PBEsol": {"about": "Of the main states. Atoms are given in Å from the guest, with z along the line, and at the core y normal to {111}. The crystal's nearest neighbours are 2.71 Å apart. An interstitial's clean site is the six nearest atoms of the clean cell. A Löwdin charge depends on its basis, and suits only a comparison of the two places.", "clean_core": {"atoms_unlike_the_crystal's_by_common_neighbour_analysis_in_4.69_ang_of_line": {"hcp": 8, "other": 9}}, "at_the_core": {"ang_from_the_core's_middle": 2.0, "side": "away from the extra half-plane (stretched)", "clean_site's_Voronoi_volume_percent_over_the_crystal's": 5.2, "nearest_atoms": "5 Ir at 2.31–2.48 Å", "host_atoms_that_moved_over_0.3_bonds": 2, "Lowdin_charge_e": 0.08, "moment_added_to_the_cell_muB": 0.0, "atoms": ["Cl 0.00 0.00 0.00", "Ir -0.16 2.29 -0.19", "Ir 2.16 -0.22 -1.08", "Ir 0.10 0.28 2.43", "Ir -2.21 -0.07 -1.10", "Ir 0.02 -2.43 0.48", "Ir -1.22 -2.35 -1.90", "Ir 1.27 -2.45 -1.88", "Ir 1.73 2.12 1.96", "Ir -2.50 -2.24 0.45", "Ir -1.82 2.15 2.04", "Ir 2.54 -2.37 0.45", "Ir -0.86 -0.13 -3.40", "Ir 3.30 -0.07 1.34", "Ir 1.58 1.91 -2.69", "Ir 1.34 -1.95 2.80", "Ir -3.47 0.06 1.27", "Ir 3.04 2.12 -0.31", "Ir -1.20 -2.30 2.79", "Ir -1.76 2.18 -2.59", "Ir -3.18 2.25 -0.27"]}, "in_the_perfect_crystal": {"nearest_atoms": "4 Ir at 2.07 Å", "host_atoms_that_moved_over_0.3_bonds": 0, "Lowdin_charge_e": 0.57, "moment_added_to_the_cell_muB": 0.0, "atoms": ["Cl 0.00 0.00 0.00", "Ir 0.00 2.07 0.00", "Ir 1.69 -0.70 -0.96", "Ir 0.00 -0.70 1.94", "Ir -1.69 -0.70 -0.96", "Ir 0.00 -0.57 -3.12", "Ir 1.36 1.67 2.36", "Ir -1.37 1.67 -2.35", "Ir 1.37 1.67 -2.35", "Ir -1.36 1.67 2.36", "Ir 2.73 1.67 -0.01", "Ir -2.73 1.67 -0.01", "Ir 0.00 -2.79 -1.57", "Ir 2.73 -0.57 1.57", "Ir -2.73 -0.57 1.57", "Ir -1.37 -2.79 0.79", "Ir 1.37 -2.79 0.79"]}}, "run_times": ["PBEsol relaxation of the host alone in the dipole's cell, with a search for lower electronic states, in our DFT code (744 atoms): 332 s on one H200.", "a search of a defect's sites and shapes, with the learned potential PET-MAD, 2 runs (288 to 744 atoms): 554 to 885 s each on 16 vCPUs (AMD EPYC).", "PBEsol relaxation of the defect in the dipole's cell, with a search for lower electronic states, in our DFT code (745 atoms): 343 s on one H100.", "PBEsol relaxation of the host after the guest has left, in the dipole's cell, with a search for lower electronic states, in our DFT code (744 atoms): 328 s on one H100.", "PBEsol single point of the host alone in the dipole's cell, on a finer mesh, in our DFT code (744 atoms): 432 s on one H100.", "PBEsol single point of the defect in the dipole's cell, on a finer mesh, in our DFT code (745 atoms): 388 s on one H100.", "r²SCAN single point of the defect in the dipole's cell, with a search for lower electronic states, in our DFT code (745 atoms): 458 s on one H100.", "r²SCAN single point of the host alone in the dipole's cell, with a search for lower electronic states, in our DFT code (744 atoms): 437 s on one H100.", "RPBE single point of the defect in the dipole's cell, with a search for lower electronic states, in our DFT code (745 atoms): 269 s on one H100.", "RPBE single point of the host alone in the dipole's cell, with a search for lower electronic states, in our DFT code (744 atoms): 259 s on one H100.", "PBEsol relaxation of the host alone in the perfect supercell, with a search for lower electronic states, in our DFT code (288 atoms): 1,248 s on 16 vCPUs (AMD EPYC).", "PBEsol relaxation of the defect in the perfect supercell, with a search for lower electronic states, in our DFT code, 2 runs (289 atoms): 42 to 50 s each on one H100.", "PBEsol single point of the host alone in the perfect supercell, on a finer mesh, in our DFT code (288 atoms): 49 s on one H200.", "PBEsol single point of the defect in the perfect supercell, on a finer mesh, in our DFT code (289 atoms): 71 s on one H100.", "r²SCAN single point of the defect in the perfect supercell, with a search for lower electronic states, in our DFT code (289 atoms): 52 s on one H100.", "r²SCAN single point of the host alone in the perfect supercell, with a search for lower electronic states, in our DFT code (288 atoms): 2,017 s on 16 vCPUs (AMD EPYC).", "RPBE single point of the defect in the perfect supercell, with a search for lower electronic states, in our DFT code (289 atoms): 34 s on one H100.", "RPBE single point of the host alone in the perfect supercell, with a search for lower electronic states, in our DFT code (288 atoms): 1,355 s on 16 vCPUs (AMD EPYC)."]}